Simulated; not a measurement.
{"series": "Wet etching by OH⁻, with 6 further water molecules: Si–OSiH₃, with F or OSiH₃ on the centre", "what_changes": "the number of OSiH₃ groups on the centre", "about": "These values are gathered from the members' own records, and the series may have further members that aren't given here. A pair of members is compared in the methods that have both. The methods disagree on it if two put it in opposite orders, each by more than any stated margin, and it's otherwise too close to tell if one is within that margin. Signs are counted likewise. A percentage is null where the mean size is within the margin. Agreement between methods doesn't show that they're right.", "quantities": [{"quantity": "the free-energy barrier at 25 °C, in kJ/mol, as the largest rise from the separate reactants, their complex or an intermediate", "methods_and_checks": ["Each cluster is a free molecule, whose name gives the bond that breaks after a dash, or as atoms 1 and 2 of its SMILES, and one step's rate isn't a film's etch rate. The functionals' values are def2-TZVPD single points by PySCF 2.15.1, in SMD water unless another continuum is named, on B3LYP-D4's structures, which a learned potential proposed, and with B3LYP-D4's vibrations. Any CCSD(T) is Psi4 1.11's DLPNO, with MP2's correction to the basis limit and ωB97M-V's solvation. The separate reactants are the cluster alone, and the etchant with its waters, each at 1 mol/L but for water, which is pure. Every method's barrier is along the path whose top is the lowest found by ωB97M-V, though it may start from a minimum beside that path, and every method's highest free energy is on that same path, which needn't be the lowest by the other methods. These calculations missed their check against measurements. ωB97M-V's barriers are 13 kJ/mol (17%) off on average for molecules in water, and order 49 of 53 clearly different pairs rightly, but its differences are about as far off as the measured ones are large. Against films' etch rates it's 27 kJ/mol (30%) off for Si, Ge and their compounds, and 44 (54%) too low for metals' oxides. It orders only 24 of 35 clear pairs of films rightly, and wrongly makes nitride faster than silica in dilute HF, and Ge slower than Si in H₂O₂.", "Water's own path also runs in such a bath, so a barrier above water's doesn't mean that this etchant slows the step."], "members": [{"member": "SiF₃–OSiH₃", "note": "Associative.", "ωB97M-V": 52.5, "PBE0-D3(BJ)": 52.0, "r²SCAN-D4": 42.6, "LC-ωPBE-D3(BJ)": 47.2, "ωB97M-V in C-PCM": 55.2}, {"member": "Si(OSiH₃)F₂–OSiH₃", "note": "Associative.", "ωB97M-V": 68.2, "PBE0-D3(BJ)": 66.2, "r²SCAN-D4": 56.8, "LC-ωPBE-D3(BJ)": 64.0, "ωB97M-V in C-PCM": 70.2}], "agreement": {"margin": 4.0, "all methods": {"on_each_member's_sign": {"agree": 2, "disagree": 0}, "on_each_pair's_order": {"agree": 1, "disagree": 0}}, "PBE0-D3(BJ) against ωB97M-V": {"on_each_member's_sign": {"agree": 2, "disagree": 0}, "on_each_pair's_order": {"agree": 1, "disagree": 0}, "mean_difference": -1.25, "mean_absolute_difference_as_percent_of_the_mean_size": 2.1, "mean_absolute_difference_in_changes_between_members_as_percent_of_their_mean_size": 9.6}, "r²SCAN-D4 against ωB97M-V": {"on_each_member's_sign": {"agree": 2, "disagree": 0}, "on_each_pair's_order": {"agree": 1, "disagree": 0}, "mean_difference": -10.7, "mean_absolute_difference_as_percent_of_the_mean_size": 17.6, "mean_absolute_difference_in_changes_between_members_as_percent_of_their_mean_size": 9.6}, "LC-ωPBE-D3(BJ) against ωB97M-V": {"on_each_member's_sign": {"agree": 2, "disagree": 0}, "on_each_pair's_order": {"agree": 1, "disagree": 0}, "mean_difference": -4.75, "mean_absolute_difference_as_percent_of_the_mean_size": 7.9, "mean_absolute_difference_in_changes_between_members_as_percent_of_their_mean_size": 7.0}, "ωB97M-V in C-PCM against ωB97M-V": {"on_each_member's_sign": {"agree": 2, "disagree": 0}, "on_each_pair's_order": {"agree": 1, "disagree": 0}, "mean_difference": 2.35, "mean_absolute_difference_as_percent_of_the_mean_size": 3.9, "mean_absolute_difference_in_changes_between_members_as_percent_of_their_mean_size": 4.5}}}, {"quantity": "the path's highest free energy above the separate reactants at 25 °C, in kJ/mol", "methods_and_checks": ["Each cluster is a free molecule, whose name gives the bond that breaks after a dash, or as atoms 1 and 2 of its SMILES, and one step's rate isn't a film's etch rate. The functionals' values are def2-TZVPD single points by PySCF 2.15.1, in SMD water unless another continuum is named, on B3LYP-D4's structures, which a learned potential proposed, and with B3LYP-D4's vibrations. Any CCSD(T) is Psi4 1.11's DLPNO, with MP2's correction to the basis limit and ωB97M-V's solvation. The separate reactants are the cluster alone, and the etchant with its waters, each at 1 mol/L but for water, which is pure. Every method's barrier is along the path whose top is the lowest found by ωB97M-V, though it may start from a minimum beside that path, and every method's highest free energy is on that same path, which needn't be the lowest by the other methods. These calculations missed their check against measurements. ωB97M-V's barriers are 13 kJ/mol (17%) off on average for molecules in water, and order 49 of 53 clearly different pairs rightly, but its differences are about as far off as the measured ones are large. Against films' etch rates it's 27 kJ/mol (30%) off for Si, Ge and their compounds, and 44 (54%) too low for metals' oxides. It orders only 24 of 35 clear pairs of films rightly, and wrongly makes nitride faster than silica in dilute HF, and Ge slower than Si in H₂O₂.", "Water's own path also runs in such a bath, so a barrier above water's doesn't mean that this etchant slows the step."], "members": [{"member": "SiF₃–OSiH₃", "ωB97M-V": 36.1, "PBE0-D3(BJ)": 37.9, "r²SCAN-D4": 30.9, "LC-ωPBE-D3(BJ)": 42.8, "ωB97M-V in C-PCM": 34.3}, {"member": "Si(OSiH₃)F₂–OSiH₃", "ωB97M-V": 44.9, "PBE0-D3(BJ)": 49.4, "r²SCAN-D4": 41.5, "LC-ωPBE-D3(BJ)": 52.1, "ωB97M-V in C-PCM": 42.1}], "agreement": {"margin": 4.0, "all methods": {"on_each_member's_sign": {"agree": 2, "disagree": 0}, "on_each_pair's_order": {"agree": 1, "disagree": 0}}, "PBE0-D3(BJ) against ωB97M-V": {"on_each_member's_sign": {"agree": 2, "disagree": 0}, "on_each_pair's_order": {"agree": 1, "disagree": 0}, "mean_difference": 3.15, "mean_absolute_difference_as_percent_of_the_mean_size": 7.8, "mean_absolute_difference_in_changes_between_members_as_percent_of_their_mean_size": 30.7}, "r²SCAN-D4 against ωB97M-V": {"on_each_member's_sign": {"agree": 2, "disagree": 0}, "on_each_pair's_order": {"agree": 1, "disagree": 0}, "mean_difference": -4.3, "mean_absolute_difference_as_percent_of_the_mean_size": 10.6, "mean_absolute_difference_in_changes_between_members_as_percent_of_their_mean_size": 20.5}, "LC-ωPBE-D3(BJ) against ωB97M-V": {"on_each_member's_sign": {"agree": 2, "disagree": 0}, "on_each_pair's_order": {"agree": 1, "disagree": 0}, "mean_difference": 6.95, "mean_absolute_difference_as_percent_of_the_mean_size": 17.2, "mean_absolute_difference_in_changes_between_members_as_percent_of_their_mean_size": 5.7}, "ωB97M-V in C-PCM against ωB97M-V": {"on_each_member's_sign": {"agree": 2, "disagree": 0}, "on_each_pair's_order": {"agree": 1, "disagree": 0}, "mean_difference": -2.3, "mean_absolute_difference_as_percent_of_the_mean_size": 5.7, "mean_absolute_difference_in_changes_between_members_as_percent_of_their_mean_size": 11.4}}}]}